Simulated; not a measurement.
{"material": "Fm-3m BaSe(100) on Fm-3m PbSe(100)", "family": "junctions of semiconductors and insulators", "design": {"substrate": "PbSe", "film": "BaSe", "fit": 1}, "method": "One abrupt interface between two stoichiometric slabs in vacuum, at 0 K, with the film strained to the substrate. Indices are on the axes of each space group's standard setting. Each crystal was relaxed beforehand in r²SCAN+rVV10 in VASP. The learned potential PET-MAD ranked its faces and endings, and with D3 chose the arrangement, and but for magnetic metals and some other magnets set the film's thinning and inner displacements and each slab's far face, which DFT holds as they are. r²SCAN+rVV10 in our DFT code (PAW, 480 eV, dipole correction) relaxed up to 6 Å on each side of the interface, and the same atoms of each slab alone, for up to three pairs of endings. The values are those of the pair with the highest work of separation less the cost of its two cuts, which is the potential's less what the bare slabs gain in DFT. Band edges are those of the unstrained bulk crystals in HSE06, plus any spin–orbit shift, lined up by the atoms' potentials in each slab's middle, and followed to the interface along any field there. The spin–orbit shifts of PbSe are HSE06's own, on that build. They're how far the whole zone's edges move, against the mean potential, when the coupling is turned on. The spin–orbit shifts of BaSe are from r²SCAN in VASP.", "check_against_measurements": {"summary": "The valence offsets were compared with published measurements on 103 pairs, whatever face was measured, and the conduction offsets on 40, many of them derived from measured gaps. They were 0.91 and 0.93 eV off (root mean square). Half of the valence offsets were within 0.38 eV, but 19 missed by over 1 eV, and the worst by 3.9 eV. Sorted afterwards, those with a face that is said to be made neutral by a partly filled plane, or with a warning of a field, did no better than predicting no change, and those with a gap of over 6 eV were about 1.2 eV off. The work and the dipole are unchecked. About a fifth of the library was added after this comparison: most of its magnets, ordered alloys and semimetals, every crystal of over 24 atoms, and those with Pr, Nd or a noble gas.", "properties": {"valence offset": {"bar": "missed, with a mean error in a change of 0.92 eV, against a bar of 0.35 and 1.76 for predicting no change", "least_change_taken_as_resolved": "0.95 eV"}, "conduction offset": {"bar": "missed, with a mean error in a change of 0.70 eV, against a bar of 0.35 and 1.42 for predicting no change", "least_change_taken_as_resolved": "0.95 eV"}}}, "known_limit": "Our DFT code often warns that a k-mesh, which is shifted off Γ, lacks the crystal's symmetry. For 107 bulk crystals with that warning, the HSE06 gaps were within 0.1 eV of VASP's. Its effect on the slabs is untested.", "warnings": ["Nothing tests how far the two crystals would react in time, or whether this interface could be grown. Other faces, endings or oxygen contents can give very different values."], "caution": "Some of these results are doubtful; see the notes after them.", "substrate": {"formula": "PbSe", "space_group": "Fm-3m", "lattice_lengths_A": [6.145, 6.145, 6.145], "face": "(100)", "cells_in_the_ending": 1, "outer_planes_before_relaxing": "PbSe, PbSe at 3.1 Å", "on_the_relaxed_bare_face": "each element's outermost atom lies at a depth of 0.0 Å for Se and 0.1 Å for Pb", "hse06_gap_eV": 0.15, "r2scan_rvv10_gap_without_spin_orbit_coupling_eV": 0.57, "spin_orbit_coupling_included": true, "bare_ionisation_energy_eV": 4.53, "bare_electron_affinity_eV": 4.37}, "film": {"formula": "BaSe", "space_group": "Fm-3m", "lattice_lengths_A": [6.609, 6.609, 6.609], "face": "(100)", "cells_in_the_ending": 1, "outer_planes_before_relaxing": "BaSe, BaSe at 3.3 Å", "on_the_relaxed_bare_face": "each element's outermost atom lies at a depth of 0.0 Å for Se and 0.0 Å for Ba", "note": "The lattice lengths are the unstrained crystal's, and the bare levels the strained film's.", "hse06_gap_eV": 2.67, "r2scan_rvv10_gap_without_spin_orbit_coupling_eV": 2.31, "spin_orbit_coupling_included": true, "bare_ionisation_energy_eV": 4.94, "bare_electron_affinity_eV": 2.28}, "fit": "4 cells of BaSe(100) on 5 of PbSe(100), with [01-1] along [01-3], in 94.4 Å² and 128 atoms; the film is strained by +4.0% and +4.0% in the plane and −1.2% along its normal", "values": {"valence_offset_eV": -1.2, "conduction_offset_eV": 1.31, "work_of_separation_J_per_m2": 0.49, "shortest_distance_across_A": 3.24, "interface_dipole_eV": -0.79, "alignment": "straddling (type I), with the lower conduction edge in PbSe and the higher valence edge in PbSe"}, "standard_errors": {}, "definitions": {"valence_offset_eV": "The film's valence edge less the substrate's.", "conduction_offset_eV": "The film's conduction edge less the substrate's.", "work_of_separation_J_per_m2": "The energy to part the interface into two relaxed slabs, with the film still strained.", "shortest_distance_across_A": "The shortest distance between an atom of the substrate and one of the film.", "interface_dipole_eV": "How far joining raises the film's levels against the substrate's, from where a common vacuum level puts them."}, "search": ["the learned potential PET-MAD, with D3's dispersion, relaxed 32 placings, and has a work of separation of 0.49 J/m² for this one", "PbSe ends, before relaxing and in one cell of its face, in PbSe, PbSe at 3.1 Å", "BaSe ends, before relaxing and in one cell of its face, in BaSe, BaSe at 3.3 Å"], "other_endings": [], "bonding": "shortest distance across 3.24 Å (Se–Pb, the film's atom first); contacts within 1.17 times their covalent radii and 0.7 Å of both atoms' shortest: Ba–Se 5.3 per nm² at 3.25–3.70 Å, Ba–Pb 5.3 per nm² at 3.53–3.88 Å", "structure": {"cell_A": [[4.345, 8.69, 0.0], [-8.69, 4.345, 0.0], [0.0, 0.0, 56.0]], "symbols": "Pb Se Pb Se Pb Se Pb Se Pb Se Pb Se Pb Se Pb Se Pb Se Pb Se Pb Se Pb Se Pb Se Pb Se Pb Se Pb Se Pb Se Pb Se Pb Se Pb Se Pb Se Pb Se Pb Se Pb Se Pb Se Pb Se Pb Se Pb Se Pb Se Pb Se Pb Se Pb Se Pb Se Pb Se Pb Se Pb Se Pb Se Pb Se Pb Se Pb Se Ba Se Ba Se Ba Se Ba Se Ba Se Ba Se Ba Se Ba Se Ba Se Ba Se Ba Se Ba Se Ba Se Ba Se Ba Se Ba Se Ba Se Ba Se Ba Se Ba Se Ba Se Ba Se Ba Se Ba Se", "substrate_atoms": 80, "positions_from_the_learned_potential_A": [[-2.18, 6.52, 7.58], [-4.35, 4.34, 7.56], [-4.35, 4.34, 10.46], [-2.18, 6.51, 10.46], [-2.17, 6.52, 13.66], [-4.35, 4.35, 13.66], [-4.35, 4.35, 16.74], [-2.17, 6.52, 16.74], [-2.17, 6.52, 19.81], [-4.35, 4.35, 19.81], [-4.35, 4.35, 22.88], [-2.17, 6.52, 22.88], [-2.17, 6.51, 25.95], [-4.36, 4.39, 26.05], [-4.61, 4.72, 29.18], [-2.17, 6.5, 29.06], [-2.18, 10.86, 7.58], [-4.35, 8.68, 7.56], [-4.35, 8.69, 10.46], [-2.18, 10.86, 10.46], [-2.17, 10.86, 13.66], [-4.35, 8.69, 13.66], [-4.35, 8.69, 16.74], [-2.17, 10.86, 16.74], [-2.17, 10.86, 19.81], [-4.35, 8.69, 19.81], [-4.35, 8.69, 22.88], [-2.17, 10.86, 22.88], [-2.04, 10.83, 26.02], [-4.28, 8.7, 26.04], [-3.95, 8.94, 29.18], [-2.01, 10.98, 28.98], [-6.52, 6.52, 7.58], [-4.35, 13.03, 7.56], [4.34, 8.69, 10.46], [-6.52, 6.51, 10.46], [-6.52, 6.52, 13.66], [0.0, 0.0, 13.66], [0.0, 0.0, 16.74], [-6.52, 6.52, 16.74], [-6.52, 6.52, 19.81], [0.0, 0.0, 19.81], [0.0, 0.0, 22.88], [-6.52, 6.52, 22.88], [-6.49, 6.64, 26.02], [-4.34, 13.03, 25.95], [4.34, 8.68, 28.65], [-6.65, 6.66, 28.98], [2.17, 6.52, 7.58], [-0.0, 4.34, 7.56], [-0.0, 4.34, 10.46], [2.17, 6.51, 10.46], [2.17, 6.52, 13.66], [0.0, 4.35, 13.66], [0.0, 4.35, 16.74], [2.17, 6.52, 16.74], [2.17, 6.52, 19.81], [0.0, 4.35, 19.81], [0.0, 4.35, 22.88], [2.17, 6.52, 22.88], [2.15, 6.38, 26.02], [-0.06, 4.31, 26.04], [-0.38, 4.07, 29.19], [2.31, 6.35, 28.98], [-2.18, 2.17, 7.58], [-0.0, 8.68, 7.56], [-0.0, 8.69, 10.46], [-2.18, 2.17, 10.46], [-2.17, 2.17, 13.66], [0.0, 8.69, 13.66], [0.0, 8.69, 16.74], [-2.17, 2.17, 16.74], [-2.17, 2.17, 19.81], [0.0, 8.69, 19.81], [0.0, 8.69, 22.88], [-2.17, 2.17, 22.88], [-2.3, 2.19, 26.02], [0.03, 8.62, 26.04], [0.27, 8.29, 29.18], [-2.32, 2.03, 28.98], [1.11, 7.58, 48.41], [-2.15, 6.5, 48.44], [-2.15, 6.5, 45.24], [1.1, 7.59, 45.23], [1.11, 7.59, 41.95], [-2.15, 6.5, 41.95], [-2.15, 6.5, 38.69], [1.11, 7.59, 38.69], [1.1, 7.61, 35.42], [-2.15, 6.5, 35.49], [-2.16, 6.5, 32.32], [1.0, 7.71, 32.2], [-1.07, 3.24, 48.41], [0.02, 10.84, 48.44], [0.03, 10.85, 45.24], [-1.07, 3.24, 45.23], [-1.06, 3.24, 41.95], [0.02, 10.85, 41.95], [0.02, 10.85, 38.69], [-1.06, 3.24, 38.69], [-1.05, 3.26, 35.43], [0.02, 10.85, 35.38], [0.02, 10.85, 32.09], [-0.95, 3.34, 32.21], [-3.24, 9.76, 48.41], [-6.5, 8.67, 48.44], [-6.49, 8.68, 45.24], [-3.24, 9.76, 45.23], [-3.24, 9.76, 41.95], [-6.5, 8.67, 41.95], [-6.5, 8.67, 38.69], [-3.24, 9.76, 38.69], [-3.26, 9.74, 35.43], [-6.5, 8.68, 35.38], [-6.5, 8.67, 32.1], [-3.37, 9.66, 32.21], [-5.41, 5.41, 48.41], [-4.33, 13.01, 48.44], [-4.32, 13.02, 45.24], [-5.41, 5.41, 45.23], [-5.41, 5.41, 41.95], [-4.32, 13.02, 41.95], [-4.32, 13.02, 38.69], [-5.41, 5.41, 38.69], [-5.4, 5.39, 35.43], [-4.33, 13.02, 35.37], [-8.66, 4.33, 32.2], [-5.32, 5.29, 32.21]], "relaxed_positions_A": [[-2.18, 6.52, 7.58], [-4.35, 4.34, 7.56], [-4.35, 4.34, 10.46], [-2.18, 6.51, 10.46], [-2.17, 6.52, 13.66], [-4.35, 4.35, 13.66], [-4.35, 4.35, 16.74], [-2.17, 6.52, 16.74], [-2.17, 6.52, 19.81], [-4.35, 4.35, 19.81], [-4.35, 4.35, 22.88], [-2.17, 6.52, 22.88], [-2.17, 6.51, 25.94], [-4.37, 4.4, 26.04], [-4.58, 4.68, 29.13], [-2.17, 6.51, 29.04], [-2.18, 10.86, 7.58], [-4.35, 8.68, 7.56], [-4.35, 8.69, 10.46], [-2.18, 10.86, 10.46], [-2.17, 10.86, 13.66], [-4.35, 8.69, 13.66], [-4.35, 8.69, 16.74], [-2.17, 10.86, 16.74], [-2.17, 10.86, 19.81], [-4.35, 8.69, 19.81], [-4.35, 8.69, 22.88], [-2.17, 10.86, 22.88], [-2.06, 10.84, 26.01], [-4.29, 8.71, 26.04], [-3.99, 8.92, 29.13], [-2.04, 10.98, 29.0], [-6.52, 6.52, 7.58], [-4.35, 13.03, 7.56], [4.34, 8.69, 10.46], [-6.52, 6.51, 10.46], [-6.52, 6.52, 13.66], [0.0, 0.0, 13.66], [0.0, 0.0, 16.74], [-6.52, 6.52, 16.74], [-6.52, 6.52, 19.81], [0.0, 0.0, 19.81], [0.0, 0.0, 22.88], [-6.52, 6.52, 22.88], [-6.5, 6.62, 26.01], [-4.34, 13.03, 25.93], [4.34, 8.68, 28.66], [-6.64, 6.64, 29.0], [2.17, 6.52, 7.58], [-0.0, 4.34, 7.56], [-0.0, 4.34, 10.46], [2.17, 6.51, 10.46], [2.17, 6.52, 13.66], [0.0, 4.35, 13.66], [0.0, 4.35, 16.74], [2.17, 6.52, 16.74], [2.17, 6.52, 19.81], [0.0, 4.35, 19.81], [0.0, 4.35, 22.88], [2.17, 6.52, 22.88], [2.15, 6.4, 26.0], [-0.06, 4.32, 26.04], [-0.34, 4.1, 29.13], [2.3, 6.37, 28.99], [-2.18, 2.17, 7.58], [-0.0, 8.68, 7.56], [-0.0, 8.69, 10.46], [-2.18, 2.17, 10.46], [-2.17, 2.17, 13.66], [0.0, 8.69, 13.66], [0.0, 8.69, 16.74], [-2.17, 2.17, 16.74], [-2.17, 2.17, 19.81], [0.0, 8.69, 19.81], [0.0, 8.69, 22.88], [-2.17, 2.17, 22.88], [-2.28, 2.19, 26.01], [0.02, 8.63, 26.04], [0.24, 8.33, 29.13], [-2.3, 2.04, 29.0], [1.11, 7.59, 48.42], [-2.16, 6.5, 48.45], [-2.15, 6.5, 45.25], [1.1, 7.59, 45.24], [1.11, 7.59, 41.96], [-2.15, 6.5, 41.96], [-2.15, 6.5, 38.7], [1.11, 7.59, 38.7], [1.1, 7.6, 35.42], [-2.15, 6.5, 35.5], [-2.15, 6.5, 32.29], [1.0, 7.71, 32.22], [-1.07, 3.24, 48.42], [0.02, 10.84, 48.45], [0.02, 10.85, 45.25], [-1.07, 3.24, 45.24], [-1.07, 3.24, 41.96], [0.02, 10.85, 41.96], [0.02, 10.85, 38.7], [-1.07, 3.24, 38.7], [-1.06, 3.25, 35.43], [0.02, 10.85, 35.4], [0.02, 10.85, 32.07], [-0.95, 3.34, 32.22], [-3.24, 9.76, 48.42], [-6.5, 8.67, 48.45], [-6.49, 8.68, 45.25], [-3.24, 9.76, 45.24], [-3.24, 9.76, 41.96], [-6.5, 8.67, 41.96], [-6.5, 8.67, 38.7], [-3.24, 9.76, 38.7], [-3.25, 9.75, 35.43], [-6.5, 8.67, 35.4], [-6.5, 8.68, 32.07], [-3.36, 9.66, 32.22], [-5.41, 5.41, 48.42], [-4.33, 13.02, 48.45], [-4.32, 13.02, 45.25], [-5.42, 5.41, 45.24], [-5.41, 5.42, 41.96], [-4.33, 13.02, 41.96], [-4.33, 13.02, 38.7], [-5.41, 5.42, 38.7], [-5.4, 5.41, 35.43], [-4.33, 13.02, 35.4], [-8.66, 4.33, 32.19], [-5.31, 5.3, 32.22]], "largest_force_eV_per_A": 0.07}, "notes_on_the_results": {"warnings": ["Spin–orbit coupling may close or invert PbSe's gap, so its edges may be out by a few tenths of an eV.", "In the slab of BaSe, the elements' potentials have shifted from the bulk's by amounts that differ by 0.29 eV, and their mean places its edges.", "The comparison with measurements had no search of the whole zone, and took every spin–orbit shift from r²SCAN, so it doesn't test how the edges of PbSe are found here."]}, "run_times": ["structure search with the learned potential PET-MAD and D3 (128 atoms): 137 s on 16 vCPUs (AMD EPYC).", "r²SCAN+rVV10 potentials and edges of a bulk crystal in our DFT code, 2 runs (2 atoms): 4 to 7 s each on 16 vCPUs (AMD EPYC, Intel Xeon).", "HSE06 band edges of a bulk crystal in our DFT code, 2 runs (2 atoms): 6 s each on 16 vCPUs (AMD EPYC).", "r²SCAN+rVV10 relaxation of a slab in our DFT code, 3 runs (48 to 128 atoms): 35 to 299 s each on 16 vCPUs (AMD EPYC, Intel Xeon).", "r²SCAN+rVV10 single point of a slab in our DFT code, 3 runs (48 to 128 atoms): 24 to 183 s each on 16 vCPUs (AMD EPYC, Intel Xeon).", "HSE06 band edges of PbSe, at listed points and over the zone, in our DFT code (2 atoms): 9 s on 16 vCPUs (Intel Xeon).", "HSE06 band edges of PbSe over the zone, without and with spin–orbit coupling, each started from r²SCAN, in our DFT code (2 atoms): 41 s on 16 vCPUs (Intel Xeon).", "HSE06 band edges of BaSe, at listed points and over the zone, in our DFT code (2 atoms): 10 s on 16 vCPUs (AMD EPYC)."]}